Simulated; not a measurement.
{"formula": "Ba4YIr3O12", "space_group": "C2/m", "property": "Bader charges", "method": {"name": "r²SCAN, with Bader's analysis of the density", "program": "our DFT code", "known_error": "In our tests on over 100 crystals, our DFT code's and VASP's mean charges of an element differed by 0.01 e in the median, and by about 0.3 e at most, in perchlorates, where our DFT code's match a calculation with all the electrons."}, "notes": ["Sites are numbered by element in the order of the structure's list, and are given only where an element's atoms differ by 0.05 e or more.", "A Bader charge is not an oxidation state: in a salt it's usually smaller, and in an alloy it also counts how the atoms share the space.", "Our own script averages the atoms' charges, and gives any maximum of the density on a bond between two like atoms of a non-metal or metalloid to those atoms.", "The values leave out spin–orbit coupling.", "The remaining notes are on the crystal's structure and ground state.", "The ground state's two gaps alone don't show whether spin–orbit coupling has inverted the bands.", "The magnetic orders were compared without spin–orbit coupling, which is strong on Ir, and can change which is lowest.", "r²SCAN can choose the wrong magnetic order, or give one to a crystal that really has none."], "caution": "The crystal's structure or ground state is in some doubt; see the notes after the results.", "structure": {"cell": {"a": 10.121, "b": 5.928, "c": 10.431, "beta": 110.66}, "sites": [["Ba", "4i", 0.1278, 0, 0.3859], ["Ba", "4i", 0.2833, 0, 0.8586], ["Y", "2a", 0, 0, 0], ["Ir", "2d", 0, 0.5, 0.5], ["Ir", "4i", 0.4217, 0, 0.2421], ["O", "4i", 0.2286, 0, 0.1189], ["O", "4i", 0.3798, 0, 0.6186], ["O", "8j", 0.0321, 0.2613, 0.8645], ["O", "8j", 0.1153, 0.2608, 0.6315]], "relaxed_in": "r²SCAN", "starting_structure": "a guess, made by putting other elements into another crystal's structure, and relaxing or resizing it with learned potentials"}, "values": {"mean_charges_e": {"Ba": 1.62, "Y": 2.19, "Ir": 1.75, "O": -1.16}, "charges_of_unlike_sites_e": {"Ir1": 1.6, "Ir2": 1.82, "O1": -1.2, "O2": -1.09, "O3": -1.23, "O4": -1.1}, "mean_basin_volumes_Å3": {"Ba": 23.0, "Y": 11.6, "Ir": 11.4, "O": 12.9}}, "ground_state": {"method": "r²SCAN", "program": "our DFT code", "energy_above_hull_meV_per_atom": 0, "magnetic_order": "antiferromagnetic"}, "notes_on_the_results": {"notes": ["The remaining notes are on the crystal's structure and ground state.", "Without a U, the gap in r²SCAN of a compound with moments on an open d shell can be several times too narrow."]}, "run_times": {"this_property": ["Our DFT code, r²SCAN single point with Bader charges (20 atoms, 288 k-points, spin-polarised): 2.0 min on 16 vCPUs (AMD EPYC)."]}}